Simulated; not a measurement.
{"series": "Adsorption of N2 on wurtzite ZnO(10-10)", "what_changes": "how the surface is ended", "about": "These values are gathered from the members' own records, and the series may have further members that aren't given here. A pair of members is compared in the methods that have both. The methods disagree on it if two put it in opposite orders, each by more than any stated margin, and it's otherwise too close to tell if one is within that margin. Signs are counted likewise. A percentage is null where the mean size is within the margin. Agreement between methods doesn't show that they're right.", "quantities": [{"quantity": "adsorption energy, in eV", "methods_and_checks": ["Plane-wave PAW DFT, with one adsorbate in a periodic slab's cell. A learned potential proposed the poses, r²SCAN+rVV10 relaxed the best, and the other functionals took its lowest structure, which they relaxed again on metals and left as it was elsewhere, so another form may be lower in them. Each value is for the lowest structure found in which the adsorbate stays whole, counted from the clean slab and the free adsorbate, and is negative for binding. A member that reacted in every start, or in effect in its lowest structure, is missing. Reactions weren't searched for and no barrier was calculated, so a member with no remark on a lower product may be only metastable too. Members can also differ in their cell, as each one's coverage shows, and unlike surfaces in their slab's thickness and in how fully they're ended."], "members": [{"member": "bare wurtzite ZnO(10-10)", "note": "0.7 per nm²; N bonded to the surface's Zn at 2.32 Å", "r²SCAN+rVV10": -0.31, "rev-vdW-DF2": -0.22, "RPBE-D3": -0.19, "HSE06-D3": -0.27, "ωB97M-V": -0.28}, {"member": "fluorinated wurtzite ZnO(10-10), with 11.9 F per nm²", "note": "0.7 per nm²; no bond to the surface; counted from a metastable form of the clean slab; its class is unchecked against measurements", "r²SCAN+rVV10": -0.2, "rev-vdW-DF2": -0.12, "RPBE-D3": -0.11, "HSE06-D3": -0.17, "ωB97M-V": -0.18}, {"member": "hydroxylated wurtzite ZnO(10-10), with 3.0 terminal OH, 3.0 bridging OH and 3.0 H₂O per nm²", "note": "0.7 per nm²; no bond to the surface; its class is unchecked against measurements", "r²SCAN+rVV10": -0.18, "rev-vdW-DF2": -0.13, "RPBE-D3": -0.17, "HSE06-D3": -0.17, "ωB97M-V": -0.17}], "agreement": {"margin": 0.05, "all methods": {"on_each_member's_sign": {"agree": 3, "disagree": 0}, "on_each_pair's_order": {"agree": 1, "disagree": 0, "too_close_to_tell": 2}}, "rev-vdW-DF2 against r²SCAN+rVV10": {"on_each_member's_sign": {"agree": 3, "disagree": 0}, "on_each_pair's_order": {"agree": 2, "disagree": 0, "too_close_to_tell": 1}, "mean_difference": 0.0733, "mean_absolute_difference_as_percent_of_the_mean_size": 31.9, "mean_absolute_difference_in_changes_between_members_as_percent_of_their_mean_size": 30.8}, "RPBE-D3 against r²SCAN+rVV10": {"on_each_member's_sign": {"agree": 3, "disagree": 0}, "on_each_pair's_order": {"agree": 1, "disagree": 0, "too_close_to_tell": 2}, "mean_difference": 0.0733, "mean_absolute_difference_as_percent_of_the_mean_size": 31.9, "mean_absolute_difference_in_changes_between_members_as_percent_of_their_mean_size": 84.6}, "HSE06-D3 against r²SCAN+rVV10": {"on_each_member's_sign": {"agree": 3, "disagree": 0}, "on_each_pair's_order": {"agree": 2, "disagree": 0, "too_close_to_tell": 1}, "mean_difference": 0.0267, "mean_absolute_difference_as_percent_of_the_mean_size": 11.6, "mean_absolute_difference_in_changes_between_members_as_percent_of_their_mean_size": 23.1}, "ωB97M-V against r²SCAN+rVV10": {"on_each_member's_sign": {"agree": 3, "disagree": 0}, "on_each_pair's_order": {"agree": 2, "disagree": 0, "too_close_to_tell": 1}, "mean_difference": 0.02, "mean_absolute_difference_as_percent_of_the_mean_size": 8.7, "mean_absolute_difference_in_changes_between_members_as_percent_of_their_mean_size": 15.4}}}]}